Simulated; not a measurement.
{"film": "amorphous In–Ga–Zn oxide (In:Ga:Zn = 1:4:1)", "defect": "an added H₂ molecule", "series": "H₂ molecules in amorphous In–Ga–Zn oxide (In:Ga:Zn = 1:4:1), from site to site", "method": "Plane-wave PAW DFT in our DFT code, at the one k-point (¼, ¼, ¼) and at the film's own fixed lattice. r²SCAN found the structures, with the middle of a smooth cutoff at 330 eV in the searches and then at 540 eV. HSE06, DD-PBE0 and HISS are single points at those structures, at 510 eV. DD-PBE0 has 1/ε∞ = 0.294 of exact exchange, by the film's calculated ε∞, and HISS is a double range-separated hybrid. An even number of electrons was relaxed without spin, and then tested for a lower magnetic state in r²SCAN, but in the hybrids only at saddles with a narrow gap. \"HSE06, relaxed\" is no single point, but has each structure converged again in HSE06. At each charge DFT relaxed starting structures about the site, and for a full shell that stayed there a learned potential proposed more. The lowest form at the site was taken, which needn't be the lowest in the cell. Where hops were searched, it then settled, step by step, into any lower minimum that it reaches with its electrons kept, either over less than 0.2 eV or, if that minimum is no hop away, by a way no higher than its lowest hop. Values are for the settled form unless they say otherwise. Only intact H₂ was searched, and a split pair may lie lower. Its turning is treated as a harmonic vibration, which is crude in a wide void. A hop moves an O or H by over 1.5 Å to another site, or changes what an H is bonded to. It keeps any trapped electrons at every minimum and saddle on its way, and in r²SCAN has a barrier back of at least 0.15 eV. Its barrier is r²SCAN's highest saddle over the start, with no zero-point energy or correction for images. Where it has several, those within 0.1 eV of that one were tested too, and some lower ones, as where its prefactor is large. Its rate adds the waiting time over any of them that lengthens the wait by a quarter or more in some method. An untested one may still be the slowest. A rate is along that one way, and counts no time in any minimum but the start. A hop's end may fall further. A single hop may be undone, so these aren't the activation energies of diffusion. Climbing-image nudged elastic bands (NEBs) ran towards the likeliest neighbouring minima. A saddle was sought at each hump, and any that converged was relaxed down both sides, until saddles, or NEBs with no hump, joined the two ends, or a few rounds had run. The lowest hops found are given, with each sort of end in turn. Rates are from harmonic transition-state theory with quantum modes and no thermal expansion, times Skodje and Truhlar's tunnelling factor for a parabolic barrier. A prefactor is one saddle's rate divided by exp(−barrier/kT), so it includes the zero-point energy, which the barrier leaves out. Every method's rate has r²SCAN's prefactor, in which any other mode within 15 cm⁻¹ of zero counts as 15. The modes are the whole cell's, at the lower cutoff. Structures and charges are r²SCAN's. In, Ga and Zn count as bonded to O within 2.65, 2.35 and 2.5 Å, and to H within 2.45, 2.2 and 2.25. A bond to O is broken or made if it passes that by 0.15 Å on both sides. Coordinates are in Å from the O, the vacant site, the H or the middle of two H.", "film's_making": "The film is modelled by 8 cubic, periodic and stoichiometric cells of 174 atoms, with no surface and no hydrogen of their own. A learned potential cooled each from a melt, at 10 K/ps from 1,900 to 700 K, at no pressure. r²SCAN relaxed the cells to zero pressure, though a cube keeps a shear stress of about 1 GPa, and aged them: it put a vacancy (neutral, and +2) or a proton at each O, or a hydride beside each metal atom, relaxed, undid that and relaxed again, and kept any form that was over 0.04 eV lower with no O–O or metal–metal bond. A wider search can still find lower ones. A sputtered or ALD film isn't made so, and its structure may differ.", "known_errors": "At 34 sites r²SCAN's search was repeated with twice the effort and another seed. Of their 50 lowest barriers, 37 stayed within 0.05 eV. The rest moved by a median of 24%, and three several-fold, mostly as the defect began in another form. At the full cutoff and with opposite finite differences, 12 hops' r²SCAN prefactors moved by 0.08 of a decade (root mean square; 20%), but the harmonic approximation itself wasn't tested. Converged again in cells eight times as large, in r²SCAN at the lower cutoff, 61 barriers moved by 0.10 eV (root mean square; 12% of their mean), and most where the defect rearranges the film widely. Nine more had saddles whose filled level lay over r²SCAN's conduction edge or within 0.3 eV of it, and at least four of those ionised. Even with their electrons kept at the defect, the nine fell by 25% on average (17% in HSE06 at those structures), and two by over 75%. At the same structures, 31 r²SCAN barriers differed in VASP by 0.05 eV (root mean square; 6%). Against the RPA at the same structures, 36 barriers of defects with H were on average 12% lower in r²SCAN, and 7 to 8% in HSE06 and DD-PBE0, while HISS's scattered by 12%. For 24 of bare vacancies, the root mean square difference was 5% in HSE06 and DD-PBE0, 10% in r²SCAN and 14% in HISS.", "lab_check": "We found no measured barrier or rate that is known to be this defect's, so these values are unchecked. Models of films' anneals and transistors' drift that were built on like calculations have missed their tests against measurements.", "cell": {"atoms": "In12 Ga48 Zn12 O102", "side_Å": 12.91, "film's_density_g/cm³": 5.53}, "site": "cell 1, site 92, an O that was chosen beside its cell's widest void", "charges": [{"charge": "0", "start": {"hydrogen_is": "H₂", "hydrogen": [{"nearest_O_Å": 2.37, "other_H_Å": 0.744, "Bader_charge_e": 0.0}, {"nearest_O_Å": 2.535, "other_H_Å": 0.744, "Bader_charge_e": -0.01}]}, "search": "33 relaxations at neighbouring places, 29 NEBs and 28 saddles", "hops": [{"hop": "H₂ moves to another place", "saddles_on_the_way": 2, "H_moves_Å": [4.52, 4.46], "film's_change": {"furthest_move": "Ga by 1.00 Å", "move_over_0.5_Å": "1 Ga and 2 O", "bonds_broken": "1 Ga–O and 1 Zn–O", "bonds_made": "2 Ga–O"}, "saddle": {"its_unstable_mode_moves_most": "H", "hydrogen": [{"nearest_O_Å": 2.042, "other_H_Å": 0.742, "Bader_charge_e": -0.02}, {"nearest_O_Å": 2.152, "other_H_Å": 0.742, "Bader_charge_e": 0.0}], "atoms_within_3.5_Å_of_the_moving_H_xyz": "H 0.00 0.00 0.00; H -0.41 0.62 -0.09; O 0.17 -2.03 -0.13; O -1.43 -0.41 -1.97; O -0.28 0.23 2.50; Ga 1.55 1.79 -0.92; O 0.54 2.45 0.50; Ga -0.06 -1.76 -1.90; In -0.52 -1.74 1.93; O 0.48 1.50 -2.41; Ga 0.43 1.88 2.25; O 2.98 0.72 -0.79; O -2.45 -1.93 1.05; In -3.04 -0.95 -0.84; O 1.57 -1.21 -2.65", "imaginary_wavenumber_cm⁻¹": 240}, "end": {"hydrogen_is": "H₂", "hydrogen": [{"nearest_O_Å": 2.198, "its_metals": "In at 2.44 Å (5 O)", "other_H_Å": 0.746, "Bader_charge_e": 0.01}, {"nearest_O_Å": 2.264, "other_H_Å": 0.746, "Bader_charge_e": -0.02}]}, "end_over_the_start_eV": {"r²SCAN": 0.36, "HSE06": 0.38, "DD-PBE0": 0.37, "HISS": 0.37, "HSE06, relaxed": 0.38}, "barrier_eV": {"r²SCAN": 0.73, "HSE06": 0.75, "DD-PBE0": 0.75, "HISS": 0.76, "HSE06, relaxed": 0.75}, "barrier's_range_across_methods": {"eV": 0.02, "percent_of_their_mean": 3}, "repeats": [{"method": "Exact exchange with RPA correlation in our DFT code, on r²SCAN's orbitals, with a screening cutoff of 200 eV and at the same k-point and structures. The program warns of so coarse a mesh, but in one InGaZnO₄ cell a 2×2×2 one moved a level and two barriers by under 0.01 eV (about 1% of a barrier).", "barrier_eV": 0.8}], "zero-point_change_eV": 0.05, "rates": {"100 °C": {"prefactor_THz": 0.72, "log10_of_the_rate_per_second": {"r²SCAN": 2.0, "HSE06": 1.7, "DD-PBE0": 1.7, "HISS": 1.6, "HSE06, relaxed": 1.7}, "range_in_decades": 0.3, "H's_rate_over_D's": 1.1}, "250 °C": {"prefactor_THz": 0.94, "log10_of_the_rate_per_second": {"r²SCAN": 4.9, "HSE06": 4.7, "DD-PBE0": 4.7, "HISS": 4.7, "HSE06, relaxed": 4.7}, "range_in_decades": 0.2, "H's_rate_over_D's": 1.2}, "400 °C": {"prefactor_THz": 1.1, "log10_of_the_rate_per_second": {"r²SCAN": 6.5, "HSE06": 6.4, "DD-PBE0": 6.4, "HISS": 6.4, "HSE06, relaxed": 6.4}, "range_in_decades": 0.2, "H's_rate_over_D's": 1.2}}}, {"hop": "from H₂ to one H on metal and a hydroxyl", "saddles_on_the_way": 2, "H_moves_Å": [2.41, 2.42], "film's_change": {"furthest_move": "O by 0.84 Å", "move_over_0.5_Å": "3 O, 1 Ga and 1 In", "bonds_broken": "1 Ga–O and 1 Zn–O", "bonds_made": "1 In–O and 2 Ga–O"}, "saddle": {"its_unstable_mode_moves_most": "H", "hydrogen": [{"nearest_O_Å": 2.237, "its_metals": "Ga at 1.81 Å (4 O)", "other_H_Å": 0.87, "Bader_charge_e": -0.36}, {"nearest_O_Å": 1.373, "next_O_Å": 2.75, "between_those_O_Å": 3.26, "nearest_O's_metals": "Ga at 1.84 Å (5 O), Ga at 2.07 Å (5 O), In at 2.28 Å (6 O)", "other_H_Å": 0.87, "Bader_charge_e": 0.35}], "atoms_within_3.5_Å_of_the_moving_H_xyz": "H 0.00 0.00 0.00; H 0.43 0.73 0.20; O -0.58 -1.23 -0.16; Ga 0.65 2.13 -0.93; Ga -0.87 -1.28 -1.98; In -1.45 -1.25 1.94; Ga 0.97 -2.57 0.13; O -1.18 0.74 2.37; O 2.40 -1.46 -0.52; O 2.32 1.40 -1.13; O 0.78 -0.76 -2.73; O -2.21 0.12 -1.96; O -0.47 2.94 0.37; O 0.37 -2.33 1.87; O -0.34 1.93 -2.50; Ga -0.45 2.38 2.11; Ga 2.48 -0.23 -2.09", "imaginary_wavenumber_cm⁻¹": 422}, "end": {"hydrogen_is": "one H on metal and a hydroxyl", "hydrogen": [{"nearest_O_Å": 2.286, "its_metals": "Ga at 1.61 Å (4 O)", "other_H_Å": 1.285, "Bader_charge_e": -0.45}, {"nearest_O_Å": 1.011, "next_O_Å": 2.76, "between_those_O_Å": 3.19, "nearest_O's_metals": "Ga at 1.89 Å (5 O), Ga at 2.17 Å (5 O), In at 2.41 Å (6 O)", "other_H_Å": 1.285, "Bader_charge_e": 0.56}]}, "end_over_the_start_eV": {"r²SCAN": 0.49, "HSE06": 0.52, "DD-PBE0": 0.55, "HISS": 0.67, "HSE06, relaxed": 0.52}, "barrier_eV": {"r²SCAN": 0.75, "HSE06": 0.83, "DD-PBE0": 0.87, "HISS": 0.99, "HSE06, relaxed": 0.84}, "barrier's_range_across_methods": {"eV": 0.24, "percent_of_their_mean": 29}, "zero-point_change_eV": 0.02, "rates": {"100 °C": {"prefactor_THz": 0.35, "log10_of_the_rate_per_second": {"r²SCAN": 1.4, "HSE06": 0.3, "DD-PBE0": -0.2, "HISS": -1.9, "HSE06, relaxed": 0.3}, "range_in_decades": 3.3, "H's_rate_over_D's": 1.4}, "250 °C": {"prefactor_THz": 0.27, "log10_of_the_rate_per_second": {"r²SCAN": 4.2, "HSE06": 3.4, "DD-PBE0": 3.0, "HISS": 1.9, "HSE06, relaxed": 3.4}, "range_in_decades": 2.4, "H's_rate_over_D's": 1.5}, "400 °C": {"prefactor_THz": 0.22, "log10_of_the_rate_per_second": {"r²SCAN": 5.8, "HSE06": 5.1, "DD-PBE0": 4.8, "HISS": 3.9, "HSE06, relaxed": 5.1}, "range_in_decades": 1.8, "H's_rate_over_D's": 1.5}}}, {"hop": "H₂ moves to another place", "saddles_on_the_way": 1, "H_moves_Å": [3.64, 3.71], "film's_change": {"furthest_move": "O by 0.40 Å"}, "saddle": {"its_unstable_mode_moves_most": "H", "hydrogen": [{"nearest_O_Å": 2.059, "other_H_Å": 0.74, "Bader_charge_e": -0.03}, {"nearest_O_Å": 2.151, "other_H_Å": 0.74, "Bader_charge_e": 0.02}], "atoms_within_3.5_Å_of_the_moving_H_xyz": "H 0.00 0.00 0.00; H 0.02 0.47 -0.58; O -0.47 0.63 1.90; Zn 2.05 -0.44 -0.92; O 0.46 -1.14 -1.94; Ga 0.72 1.90 1.16; O 1.97 1.28 -0.03; Ga -1.40 -0.90 -1.66; O -2.27 0.39 -0.54; Ga -2.12 0.16 1.28; O 2.40 -1.97 0.30; O -0.49 3.05 0.48; O -0.70 1.81 -2.51; Zn 0.33 -0.49 3.18; In -1.99 2.65 -1.01", "imaginary_wavenumber_cm⁻¹": 320}, "end": {"hydrogen_is": "H₂", "hydrogen": [{"nearest_O_Å": 2.265, "its_metals": "Ga at 2.20 Å (4 O)", "other_H_Å": 0.742, "Bader_charge_e": -0.12}, {"nearest_O_Å": 1.86, "other_H_Å": 0.742, "Bader_charge_e": 0.09}]}, "end_over_the_start_eV": {"r²SCAN": 1.14, "HSE06": 1.14, "DD-PBE0": 1.15, "HISS": 1.21, "HSE06, relaxed": 1.14}, "barrier_eV": {"r²SCAN": 1.32, "HSE06": 1.3, "DD-PBE0": 1.32, "HISS": 1.38, "HSE06, relaxed": 1.31}, "barrier's_range_across_methods": {"eV": 0.07, "percent_of_their_mean": 5}, "zero-point_change_eV": 0.08, "rates": {"100 °C": {"prefactor_THz": 0.13, "log10_of_the_rate_per_second": {"r²SCAN": -6.7, "HSE06": -6.5, "DD-PBE0": -6.7, "HISS": -7.5, "HSE06, relaxed": -6.5}, "range_in_decades": 1.0, "H's_rate_over_D's": 0.8}, "250 °C": {"prefactor_THz": 0.19, "log10_of_the_rate_per_second": {"r²SCAN": -1.4, "HSE06": -1.3, "DD-PBE0": -1.4, "HISS": -2.0, "HSE06, relaxed": -1.3}, "range_in_decades": 0.7, "H's_rate_over_D's": 1.0}, "400 °C": {"prefactor_THz": 0.23, "log10_of_the_rate_per_second": {"r²SCAN": 1.5, "HSE06": 1.6, "DD-PBE0": 1.5, "HISS": 1.1, "HSE06, relaxed": 1.6}, "range_in_decades": 0.5, "H's_rate_over_D's": 1.1}}}]}], "note_on_the_runs": "A run of rough relaxations has up to four, with the time of all and the steps of the longest.", "run_times": ["rough r²SCAN relaxations of a search, in our DFT code, 9 runs (176 atoms): 195 to 1,356 s each on 4 vCPUs (AMD EPYC, Intel Xeon).", "rough r²SCAN bands, with their saddles and descents, in our DFT code, 29 runs (176 atoms): 460 to 4,003 s each on 4 vCPUs (AMD EPYC, Intel Xeon).", "r²SCAN saddle search and single point, in our DFT code, 3 runs (176 atoms): 235 to 704 s each on 8 vCPUs (AMD EPYC, Intel Xeon).", "single points in HSE06, DD-PBE0, HISS, with the search for lower states, in our DFT code, 6 runs (176 atoms): 43 to 82 s each on one H100.", "HSE06 saddle search and single point, in our DFT code, 3 runs (176 atoms): 31 to 47 s each on one H100.", "r²SCAN relaxation and single point, in our DFT code, 3 runs (176 atoms): 238 to 540 s each on 8 vCPUs (AMD EPYC, Intel Xeon).", "HSE06 relaxation and single point, in our DFT code, 3 runs (176 atoms): 29 to 42 s each on one H100.", "the whole cell's rough r²SCAN force constants, by finite differences, in our DFT code, 4 runs (176 atoms): 218 to 271 s each on one H100.", "single point with r²SCAN, then the RPA, in our DFT code, 2 runs (176 atoms): 95 to 100 s each on one H100."]}